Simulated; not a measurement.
{"formula": "Ca5Ta4O15", "space_group": "P-3c1", "property": "orbital make-up of the electronic states", "method": {"name": "r²SCAN, with Löwdin's projections of the states", "program": "our DFT code", "known_error": "In our tests on 61 crystals, our DFT code and VASP agreed within 0.05 eV on a centre and 1 point on a share nine times in ten, but another choice of orbitals often changes a share by 10 to 60% of itself, and typically moves a centre by 0.1 eV, or by 0.3 for an early metal's d and 0.7 for a metal's p."}, "notes": ["Our DFT code projects the states on free atoms' orbitals, made orthogonal by Löwdin's method, and our own script averages over energy, so counts and shares are approximate.", "A shell's centre is the mean energy of the middle 80% of its filled states, over all its element's atoms, and its marks are the means around their 10% and 90% points. Its count includes its share of the bonds, so a formally empty shell has one too.", "What a shell has below the lowest energy that is counted, as in the 2s bands of N, O and F, is left out, so its count can be short.", "Energies are from the valence-band top, and states are counted down to −12 eV. A shell may have gaps between its marks, so its centre is a mean and needn't be a level. Weight in a distant band can pull a mark far out, and the centre too.", "The shares of the highest filled and the lowest empty state are means over any states that are degenerate with them. Those within 0.3 eV can differ, since a flatter band nearby can outweigh that state.", "The rest of the states lies in shells that aren't named, such as most elements' outer s, or in no orbital, as between the atoms. Most metals' empty p shells aren't projected on, so their neighbours' counts and shares take in part of that weight.", "The empty d shell of Ca is projected on for the shares, and not for the counts.", "The d shell of Ca is wide enough to take in part of the neighbours' states, so its weight in the filled states can be too high.", "These states are calculated without spin–orbit coupling, which would split Ta 5d.", "The remaining notes are on the crystal's structure and ground state.", "In a wide-gap oxide of Ti, V, Nb, Ta, Mo or W, the gap in r²SCAN is typically 0 to 15% below the measured edge of absorption, by our tests."], "caution": "The crystal's structure or ground state is in some doubt; see the notes after the results.", "structure": {"cell": {"a": 5.506, "c": 22.698}, "sites": [["Ca", "2a", 0, 0, 0.25], ["Ca", "4d", "1/3", "2/3", 0.0194], ["Ca", "4d", "1/3", "2/3", 0.3671], ["Ta", "4c", 0, 0, 0.0927], ["Ta", "4d", "1/3", "2/3", 0.198], ["O", "6f", 0.4251, 0, 0.25], ["O", "12g", 0.0657, 0.3339, 0.444], ["O", "12g", 0.0823, 0.3248, 0.6549]], "relaxed_in": "r²SCAN", "starting_structure": "a guess, made by putting other elements into another crystal's structure, and relaxing or resizing it with learned potentials"}, "values": {"filled_shells": {"Ta 5d": {"electrons_per_atom": 2.4, "centre_eV": -3.23, "lower_mark_eV": -4.6, "upper_mark_eV": -1.5}, "O 2p": {"electrons_per_atom": 5.1, "centre_eV": -1.79, "lower_mark_eV": -4.0, "upper_mark_eV": -0.3}}, "shares_within_0.3_eV_of_the_valence_band_top_percent": {"O 2p": 95, "Ca 3d": 2, "Ta 5d": 1, "the rest": 2}, "shares_within_0.3_eV_of_the_conduction_band_bottom_percent": {"Ta 5d": 79, "O 2p": 15, "Ca 3d": 3, "the rest": 4}, "shares_of_the_highest_filled_state_percent": {"O 2p": 96, "Ca 3d": 2, "Ta 5d": 1, "the rest": 1}, "shares_of_the_lowest_empty_state_percent": {"Ta 5d": 77, "O 2p": 11, "Ca 3d": 3, "the rest": 9}}, "ground_state": {"method": "r²SCAN", "program": "our DFT code", "energy_above_hull_meV_per_atom": 3, "magnetic_order": "none"}, "notes_on_the_results": {"notes": ["The remaining notes are on the crystal's structure and ground state.", "Learned potentials relaxed some other structures of this formula and put them higher, and DFT didn't calculate them, so one may still be lower."]}, "run_times": {"this_property": ["Our DFT code, r²SCAN single point with density of states, 2 runs (48 atoms, 108 k-points, 432-point k-mesh for the density of states): 76 to 77 s each on 16 vCPUs (AMD EPYC).", "Of these, the runs added for the analysis of the shells (methods run: r²SCAN) used 20 vCPU-minutes.", "Of these, the runs added for the analysis of the band edges (methods run: r²SCAN) used 21 vCPU-minutes.", "A calculation may also rest on runs that weren't added for it."]}}